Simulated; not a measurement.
{"formula": "Fr2Li3At5", "space_group": "C2/m", "property": "Bader charges", "method": {"name": "r²SCAN+rVV10, with Bader's analysis of the density", "program": "our DFT code", "known_error": "In our tests on over 100 crystals, our DFT code's and VASP's mean charges of an element differed by 0.01 e in the median, and by about 0.3 e at most, in perchlorates, where our DFT code's match a calculation with all the electrons."}, "notes": ["A Bader charge is not an oxidation state: in a salt it's usually smaller, and in an alloy it also counts how the atoms share the space.", "Our own script averages the atoms' charges, and gives any maximum of the density on a bond between two like atoms of a non-metal or metalloid to those atoms.", "The values leave out spin–orbit coupling.", "The remaining notes are on the crystal's structure and ground state.", "Nearly all the compounds of At and Fr from which the hull is built are copies of like elements' compounds, so a missing competing phase is likelier than usual.", "Spin–orbit coupling, left out unless a result names it, is strong in At. In our r²SCAN tests it raised four astatides' formation energies by 0.2 eV per At atom, lowered KAtF₄'s by as much, and narrowed the astatides' gaps by up to 0.9 eV.", "The gap in r²SCAN+rVV10 is typically 20 to 30% too narrow, by our tests.", "With spin–orbit coupling a gap in r²SCAN+rVV10 is usually too narrow, so it needn't be nearer the real one than the gap without."], "values": {"mean_charges_e": {"Fr": 0.8, "Li": 0.9, "At": -0.86}, "mean_basin_volumes_Å3": {"Fr": 45.6, "Li": 4.4, "At": 62.8}}, "structure": {"cell": {"a": 17.363, "b": 4.794, "c": 11.153, "beta": 115.26}, "sites": [["Fr", "4i", 0.1839, 0, 0.724], ["Li", "2a", 0, 0, 0], ["Li", "4i", 0.4504, 0, 0.7102], ["At", "2d", 0, 0.5, 0.5], ["At", "4i", 0.1416, 0, 0.3097], ["At", "4i", 0.3972, 0, 0.0563]], "relaxed_in": "r²SCAN+rVV10", "starting_structure": "a guess, made by putting other elements into another crystal's structure, with its cell estimated from like compounds, by learned potentials and a fit to DFT's volumes"}, "ground_state": {"method": "r²SCAN+rVV10", "program": "our DFT code", "energy_above_hull_meV_per_atom": 7, "magnetic_order": "none"}, "run_times": {"this_property": ["Our DFT code, r²SCAN+rVV10 single point with Bader charges (10 atoms, 108 k-points): 25 s on 16 vCPUs (Intel Xeon)."]}}